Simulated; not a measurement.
{"formula": "Ca2ScF7", "space_group": "P2_1/c", "property": "orbital make-up of the electronic states", "method": {"name": "r²SCAN, with Löwdin's projections of the states", "program": "our DFT code", "known_error": "In our tests on 61 crystals, our DFT code and VASP agreed within 0.05 eV on a centre and 1 point on a share nine times in ten, but another choice of orbitals often changes a share by 10 to 60% of itself, and typically moves a centre by 0.1 eV, or by 0.3 for an early metal's d and 0.7 for a metal's p."}, "notes": ["Our DFT code projects the states on free atoms' orbitals, made orthogonal by Löwdin's method, and our own script averages over energy, so counts and shares are approximate.", "A shell's centre is the mean energy of the middle 80% of its filled states, over all its element's atoms, and its marks are the means around their 10% and 90% points. Its count includes its share of the bonds, so a formally empty shell has one too.", "What a shell has below the lowest energy that is counted, as in the 2s bands of N, O and F, is left out, so its count can be short.", "Energies are from the valence-band top, and states are counted down to −12 eV. A shell may have gaps between its marks, so its centre is a mean and needn't be a level. Weight in a distant band can pull a mark far out, and the centre too.", "The shares of the highest filled and the lowest empty state are means over any states that are degenerate with them. Those within 0.3 eV can differ, since a flatter band nearby can outweigh that state.", "The rest of the states lies in shells that aren't named, such as most elements' outer s, or in no orbital, as between the atoms. Most metals' empty p shells aren't projected on, so their neighbours' counts and shares take in part of that weight.", "The empty d shell of Ca is projected on for the shares, and not for the counts.", "The d shells of Ca and Sc are wide enough to take in part of the neighbours' states, so their weight in the filled states can be too high.", "The remaining notes are on the crystal's structure and ground state.", "The gap of a halide in r²SCAN is typically 25 to 35% too narrow, by our tests."], "values": {"filled_shells": {"Sc 3d": {"electrons_per_atom": 1.0, "centre_eV": -2.24, "lower_mark_eV": -3.0, "upper_mark_eV": -1.1}, "F 2p": {"electrons_per_atom": 5.7, "centre_eV": -1.46, "lower_mark_eV": -2.8, "upper_mark_eV": -0.3}}, "shares_within_0.3_eV_of_the_valence_band_top_percent": {"F 2p": 98, "Ca 3d": 1, "the rest": 1}, "shares_within_0.3_eV_of_the_conduction_band_bottom_percent": {"Sc 3d": 88, "F 2p": 8, "Ca 3d": 2, "the rest": 2}, "shares_of_the_highest_filled_state_percent": {"F 2p": 99, "the rest": 1}, "shares_of_the_lowest_empty_state_percent": {"Sc 3d": 88, "F 2p": 7, "Ca 3d": 3, "the rest": 2}}, "structure": {"cell": {"a": 5.235, "b": 11.656, "c": 7.903, "beta": 90.52}, "sites": [["Ca", "4e", 0.2306, 0.0623, 0.324], ["Ca", "4e", 0.2319, 0.721, 0.4458], ["Sc", "4e", 0.2785, 0.1267, 0.7852], ["F", "4e", 0.0043, 0.2425, 0.307], ["F", "4e", 0.0076, 0.1042, 0.5838], ["F", "4e", 0.1891, 0.5413, 0.2953], ["F", "4e", 0.2088, 0.1429, 0.0365], ["F", "4e", 0.363, 0.5741, 0.6276], ["F", "4e", 0.4958, 0.2241, 0.2927], ["F", "4e", 0.4942, 0.1039, 0.5695]], "relaxed_in": "r²SCAN", "starting_structure": "a guess, made by putting other elements into another crystal's structure, and relaxing or resizing it with learned potentials"}, "ground_state": {"method": "r²SCAN", "program": "our DFT code", "energy_above_hull_meV_per_atom": 7, "magnetic_order": "none"}, "run_times": {"this_property": ["Our DFT code, r²SCAN single point with density of states, 2 runs (40 atoms, 60 k-points, 385-point k-mesh for the density of states): 85 s to 2.5 min each on 16 vCPUs.", "Of these, the runs added for the analysis of the shells (methods run: r²SCAN) used 23 vCPU-minutes.", "Of these, the runs added for the analysis of the band edges (methods run: r²SCAN) used 41 vCPU-minutes.", "A calculation may also rest on runs that weren't added for it."]}}